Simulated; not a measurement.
{"formula": "RaPtCm2O5", "space_group": "P4/mbm", "property": "magnetic ordering temperature, exchange couplings and magnons", "method": {"name": "r²SCAN fit to collinear orders' energies, with a classical Monte Carlo", "program": "The DFT code and UppASD 6.0.2", "known_error": "Our tests had too few crystals with such spins to give its error."}, "notes": ["The couplings are from the energies of collinear orders, with the relaxed crystal held. 18 runs were made, in cells of up to 36 atoms. The k-meshes have 16 to 36 points.", "The Curie–Weiss temperature is much rougher than an ordering temperature, and can have the wrong sign where couplings compete.", "With the same couplings, quantum spins S would have mean-field and Curie–Weiss temperatures (S + 1)/S times as large as these classical ones.", "The remaining notes are on the crystal's structure and ground state.", "Nearly all the compounds of Cm and Ra from which the hull is built are copies of like elements' compounds, so a missing competing phase is likelier than usual.", "The gap in r²SCAN is typically 20 to 30% too narrow, by our tests.", "With spin–orbit coupling a gap in r²SCAN is usually too narrow, so it needn't be nearer the real one than the gap without.", "r²SCAN can choose the wrong magnetic order, or give one to a crystal that really has none."], "caution": "The crystal's structure or ground state is in some doubt; see the notes after the results.", "structure": {"cell": {"a": 6.763, "c": 5.973}, "sites": [["Ra", "2a", 0, 0, 0], ["Pt", "2d", 0, 0.5, 0], ["Cm", "4h", 0.1745, 0.6745, 0.5], ["O", "2b", 0, 0, 0.5], ["O", "8k", 0.3614, 0.8614, 0.2558]], "relaxed_in": "r²SCAN", "starting_structure": "a guess, made by putting other elements into another crystal's structure, with its cell estimated from like compounds, by learned potentials and a fit to DFT's volumes"}, "values": {"neel_temperature_K": null}, "ground_state": {"method": "r²SCAN", "program": "dft", "energy_above_hull_meV_per_atom": 0, "magnetic_order": "antiferromagnetic"}, "notes_on_the_results": {"notes": ["Because of the f moments of Cm, none of the figures below is given as a value.", "They are fitted to E = −Σ J e·e over pairs of unit vectors, so a positive J favours parallel spins. There are 9 couplings, out to 6.9 Å, which take in those of longer bonds. Of the couplings, 1 is too small to tell from none, and taken as none. The fit misses the energies by 0.03 meV per spin, where those energies span 18 meV per spin. The spins are Cm 7.0 μB, by the orders' net moments. Spin–orbit coupling is left out, and the functional describes the f moments of Cm badly, so what follows may be far from the truth.", "The chief couplings in meV, each with the first atom's number of such neighbours and how their spins lie: Cm–Cm −1.74 (1 at 3.34 Å, parallel), −4.25 (4 at 3.53 Å, opposed), −0.54 (2 at 5.00 Å, parallel), −0.13 (2 at 5.97 Å, opposed), −0.25 (1 at 6.23 Å, parallel), −0.04 (4 at 6.66 Å, opposed), −0.23 (2 at 6.84 Å, opposed), −0.05 (8 at 6.94 Å, parallel).", "All of one atom's couplings add up to: Cm +14.4 meV. In such a sum each counts as positive where it favours this order. In the model, parallel spins lie 18 meV per spin above this order, with the structure held.", "In the model this order is stable against every small turn, so no spiral, canting or other order lies lower.", "In a classical Monte Carlo (UppASD) it orders at 28 K, against 56 K in mean field. The Curie–Weiss temperature is −82 K for these classical spins.", "Magnons, by UppASD's linear spin-wave theory without anisotropy: their band is 4.4 meV wide, and long waves travel at 1.5 km/s in the fastest direction and 0.66 in the slowest.", "The remaining notes are on the crystal's structure and ground state.", "The ground state's band edges weren't searched for again with spin–orbit coupling, so its gap with that may be too wide."]}, "run_times": {"this_property": ["r²SCAN single point, 16 runs (spin-polarised): from 67 s (18 atoms, 36 k-points) to 4.7 min (36 atoms, 18 k-points) on 4 vCPUs (Intel Xeon), summing to 43 min.", "r²SCAN single point, 2 runs (36 atoms, 18 k-points, spin-polarised): 60 s each on 16 vCPUs (Intel Xeon).", "UppASD, classical Heisenberg Monte Carlo temperature scan with the model's ground state and spin waves (8 spins and 96 couplings per cell, supercells of some thousands of spins): 30 s on 16 vCPUs (AMD EPYC).", "Together these used 3.5 vCPU-hours."]}}